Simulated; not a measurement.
{"series": "The size of Au on a site of Zn in crystals with a gap, at the charge 0", "what_changes": "the host", "about": "These values are gathered from the members' own records, and the series may have further members that aren't given here. A pair of members is compared in the methods that have both. The methods disagree on it if two put it in opposite orders, each by more than any stated margin, and it's otherwise too close to tell if one is within that margin. Signs are counted likewise. A percentage is null where the mean size is within the margin. Agreement between methods doesn't show that they're right.", "quantities": [{"quantity": "the relaxation volume, in Å³", "methods_and_checks": ["Plane-wave PAW DFT, from supercells' stresses, with each method on its own lattice. Against measurements, and as a share of their mean size, HSE06 missed the volumes of 12 dopants in Si, Ge, GaAs and diamond by 20% on average, the pressure shifts of 16 levels in Si, Ge, GaAs and InP by 19%, and the traceless dipoles of 6 defects in Si and diamond by 26%, with every clear sign right. Most of those levels' shifts are largely the band's own. No other host was checked, and so no oxide or nitride."], "members": [{"member": "wurtzite ZnO", "HSE06": 7.2, "DD-r²SCAN": 7.0, "r²SCAN": 6.9}, {"member": "zinc-blende ZnS", "HSE06": 5.3, "DD-r²SCAN": 5.6, "r²SCAN": 5.5}, {"member": "zinc-blende ZnSe", "HSE06": 5.3, "DD-r²SCAN": 5.4, "r²SCAN": 5.7}], "agreement": {"margin": 0.7, "all methods": {"on_each_member's_sign": {"agree": 3, "disagree": 0}, "on_each_pair's_order": {"agree": 2, "disagree": 0, "too_close_to_tell": 1}}, "DD-r²SCAN against HSE06": {"on_each_member's_sign": {"agree": 3, "disagree": 0}, "on_each_pair's_order": {"agree": 2, "disagree": 0, "too_close_to_tell": 1}, "mean_difference": 0.0667, "mean_absolute_difference_as_percent_of_the_mean_size": 3.4, "mean_absolute_difference_in_changes_between_members_as_percent_of_their_mean_size": 26.3}, "r²SCAN against HSE06": {"on_each_member's_sign": {"agree": 3, "disagree": 0}, "on_each_pair's_order": {"agree": 2, "disagree": 0, "too_close_to_tell": 1}, "mean_difference": 0.1, "mean_absolute_difference_as_percent_of_the_mean_size": 5.1, "mean_absolute_difference_in_changes_between_members_as_percent_of_their_mean_size": 36.8}}}]}